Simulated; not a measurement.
{"film": "amorphous In–Ga–Zn oxide (In:Ga:Zn = 1:2:1)", "defect": "one Cl in place of an O", "series": "Cl atoms in place of O in amorphous In–Ga–Zn oxide (In:Ga:Zn = 1:2:1), from site to site", "method": "Plane-wave PAW DFT in our DFT code, at the one k-point (¼, ¼, ¼) and at the film's own fixed lattice. r²SCAN found the structures, with the middle of a smooth cutoff at 330 eV in the searches and then at 540 eV. HSE06, DD-PBE0 and HISS are single points at those structures, at 510 eV. DD-PBE0 has 1/ε∞ = 0.287 of exact exchange, by the film's calculated ε∞, and HISS is a double range-separated hybrid. An even number of electrons was relaxed without spin, and then tested for a lower magnetic state in r²SCAN, but not in the hybrids. \"HSE06, relaxed\" is no single point, but has each structure converged again in HSE06. At each charge DFT relaxed starting structures about the site. Where a first round of those gave a form of the wanted sort, with an even number of electrons, a learned potential proposed more. The lowest form of that sort was taken, which needn't be the lowest in the cell. Where hops were searched, it then settled, step by step, into any lower minimum that it reaches with its charge kept, either over less than 0.2 eV or, if that minimum is no hop away, by a way no higher than its lowest hop. The film wasn't annealed about it. At +1 it's the ion Cl⁻ at the chosen O's site, or within 2.5 Å of it. At −1, r²SCAN searched for a form that traps two further electrons on metals, of which one lies within 4.2 Å of that site or of the ion. Where there is none, or the level (+1/−1) lies over the conduction edge, it's a shallow donor as far as this search shows, and any such trap is at most metastable. Its starts had the ion at or beside its site, so that form and level are for an ion that has had no time to diffuse away. Parting into a neutral vacancy and a distant ion is often lower, and is estimated apart, where both were calculated. That adds the vacancy's formation energy to that of the added ion that is its cell's lowest in r²SCAN, with no interaction or barrier. Charge 0 wasn't searched, since all three traps of one electron that we tested gave it to the band in a larger cell. A hop moves the defect by over 1.5 Å, or changes which anions are bonded to each other. It keeps its charge all the way, and in r²SCAN has a barrier back of at least 0.15 eV. Ways on which the charge leaves for a band weren't aimed at, and don't count. A move of under 2.5 Å counts only if the ion both loses a metal and gains one. Changing places with an O was hardly searched. A hop may only cross the void that it's in, and leaving that can take several times as much, so the lowest doesn't show how mobile it is. Its hops were aimed at places between the film's atoms. Most leave its own site vacant, though an O may move in. Those by way of a second vacancy, which may be far lower, weren't searched. A hop's barrier is r²SCAN's highest saddle over the start, with no zero-point energy or correction for images. Where it has several, those within 0.1 eV of that one were tested too, and some lower ones, as where its prefactor is large. Its rate adds the waiting time over any of them that lengthens the wait by a quarter or more in some method. An untested one may still be the slowest. A rate is along that one way, and counts no time in any minimum but the start. A hop's end may fall further. A single hop may be undone, so these aren't the activation energies of diffusion. Climbing-image nudged elastic bands (NEBs) ran towards the likeliest neighbouring minima. A saddle was sought at each hump, and any that converged was relaxed down both sides, until saddles, or NEBs with no hump, joined the two ends, or a few rounds had run. The lowest hops found are given, with each sort of end in turn. Rates are from harmonic transition-state theory with quantum modes and no thermal expansion, times Skodje and Truhlar's tunnelling factor for a parabolic barrier. A prefactor is one saddle's rate divided by exp(−barrier/kT), so it includes the zero-point energy, which the barrier leaves out. Every method's rate has r²SCAN's prefactor, in which any other mode within 15 cm⁻¹ of zero counts as 15. The modes are the whole cell's, at the lower cutoff. Structures and charges are r²SCAN's. A way that was still unjoined after a few rounds of NEBs was dropped, unless those put it under every joined hop, in which case more were run. In, Ga and Zn count as bonded to O, F or N within 2.65, 2.35 and 2.5 Å, and to Cl within 0.35 more. Two anions are bonded within 2.1 Å, or 2.3 with Cl. A metal's count of O leaves out an added O₂. Its bond to O is broken or made if it passes that length by 0.15 Å on both sides.", "film's_making": "The film is modelled by 8 cubic, periodic and stoichiometric cells of 171 atoms, with no surface and no hydrogen of their own. A learned potential cooled each from a melt, at 10 K/ps from 1,900 to 700 K, at no pressure. r²SCAN relaxed the cells to zero pressure, though a cube keeps a shear stress of about 1 GPa, and aged them: it put a vacancy (neutral, and +2) or a proton at each O, or a hydride beside each metal atom, relaxed, undid that and relaxed again, and kept any form that was over 0.04 eV lower with no O–O or metal–metal bond. A wider search can still find lower ones. A sputtered or ALD film isn't made so, and its structure may differ.", "known_errors": "At 14 sites of seven such defects in two compositions, r²SCAN's search was repeated with about twice the starts and paths. Two, of F and Cl in an O's place, found lower starts and hadn't ended. Of the others' 14 lowest barriers, eight stayed within 0.05 eV, and six fell, by 3 to 23%, so a lower hop is often missed. Converged again in cells four times as large, in r²SCAN at the lower cutoff, 13 barriers moved by 0.06 eV (root mean square; 4% of their mean), and one of them by about 20%. Another, which moves 26 atoms, didn't converge there. At the same structures, 94 r²SCAN barriers, none of them O₂'s, differed in VASP by 0.05 eV (root mean square; 4% of their mean), and the oxide ion's by 9%. Against the RPA at the same structures, 131 barriers of F, Cl, N₂ and the oxide ion differed by 8% in r²SCAN, 4% in HSE06, 5% in DD-PBE0 and 14% in HISS (root mean squares, over their mean of 1.3 eV). These defects' prefactors weren't tested, and nor was the harmonic approximation.", "lab_check": "We know of no measured barrier or rate that is surely this defect's, so these values are unchecked.", "cell": {"atoms": "In18 Ga36 Zn18 O99", "side_Å": 13.03, "film's_density_g/cm³": 5.66}, "site": "cell 5, site 157 (In2GaZn), an O that was chosen at random, apart from its cell's others, though its defect then led to a lower form of the cell", "charges": [{"charge": "+1", "start": {"it_is": "a chloride ion", "its_anions": [{"atom": "Cl", "its_metals_(and_how_many_O_each_has)": "Ga at 2.47 Å (4 O), In at 2.53 Å (5 O), Zn at 2.58 Å (3 O)", "Bader_charge_e": -0.67}]}, "search": "39 relaxations at neighbouring places, 61 NEBs and 65 saddles, some of which may be the same", "hops": [{"hop": "Cl moves to another place", "its_move_Å": 3.38, "its_metals": {"kept": "Ga", "lost": "InZn", "gained": "GaZn"}, "from_its_site_at_the_start_and_the_end_Å": [0.5, 3.5], "an_O_ends_within_1_Å_of_where_it_was": false, "saddles_on_the_way": 2, "film's_change": {"furthest_move": "Cl by 3.37 Å", "move_over_0.5_Å": "1 Cl, 1 Ga and 4 O", "bonds_broken": "1 Ga–O", "bonds_made": "1 In–O, 1 Ga–O and 1 Zn–O"}, "saddle": {"its_unstable_mode_moves_most": "Cl", "its_anions": [{"atom": "Cl", "its_metals_(and_how_many_O_each_has)": "Ga at 2.16 Å (3 O), Ga at 2.49 Å (4 O)", "Bader_charge_e": -0.62}], "atoms_within_3.5_Å_of_the_moving_Cl_xyz": "Cl 0.00 0.00 0.00; Ga 1.33 1.40 -0.96; Ga 0.47 -2.05 -1.34; O -2.25 -1.07 0.96; O 0.25 2.74 -0.27; O 2.06 -1.07 -1.54; O 0.39 -2.80 0.40; Ga -0.95 -2.26 1.60; O -0.91 1.21 2.54; Ga -2.42 0.64 1.58; Zn -0.29 2.68 1.54; O -1.33 -2.49 -1.56; Zn -2.79 -1.27 -1.04; O 1.39 1.42 -2.78", "imaginary_wavenumber_cm⁻¹": 68}, "end": {"it_is": "a chloride ion", "its_anions": [{"atom": "Cl", "its_metals_(and_how_many_O_each_has)": "Ga at 2.29 Å (4 O), Ga at 2.33 Å (4 O), Zn at 2.65 Å (5 O)", "Bader_charge_e": -0.65}]}, "end_over_the_start_eV": {"r²SCAN": 1.38, "HSE06": 1.44, "DD-PBE0": 1.48, "HISS": 1.65, "HSE06, relaxed": 1.42}, "barrier_eV": {"r²SCAN": 1.76, "HSE06": 1.77, "DD-PBE0": 1.79, "HISS": 1.86, "HSE06, relaxed": 1.76}, "barrier's_range_across_methods": {"eV": 0.11, "percent_of_their_mean": 6}, "zero-point_change_eV": -0.01, "rates": {"100 °C": {"prefactor_THz": 3.4, "log10_of_the_rate_per_second": {"r²SCAN": -11.3, "HSE06": -11.4, "DD-PBE0": -11.6, "HISS": -12.6, "HSE06, relaxed": -11.2}, "range_in_decades": 1.4}, "250 °C": {"prefactor_THz": 3.6, "log10_of_the_rate_per_second": {"r²SCAN": -4.4, "HSE06": -4.5, "DD-PBE0": -4.7, "HISS": -5.4, "HSE06, relaxed": -4.4}, "range_in_decades": 1.0}, "400 °C": {"prefactor_THz": 3.6, "log10_of_the_rate_per_second": {"r²SCAN": -0.6, "HSE06": -0.7, "DD-PBE0": -0.8, "HISS": -1.4, "HSE06, relaxed": -0.6}, "range_in_decades": 0.8}}}], "barriers_of_the_other_hops_that_were_found,_in_r²SCAN_at_the_lower_cutoff_eV": [2.35, 2.58, 2.82, 3.67], "notes": ["While its hops were searched, it settled 0.54 eV under the first search's lowest form, in r²SCAN, and they start from there.", "r²SCAN's search also met a minimum 0.37 eV under the start, with the defect 4.9 Å away and 5 of the atoms moved by over 0.5 Å."]}], "note_on_the_runs": "A run of rough relaxations has up to four, with the time of all and the steps of the longest.", "run_times": ["rough r²SCAN relaxations of a search, in our DFT code, 16 runs (171 atoms): 455 to 2,429 s each on 4 vCPUs (AMD EPYC, AMD EPYC 9755, Intel Xeon).", "rough r²SCAN bands, with their saddles and descents, in our DFT code, 73 runs (171 atoms): 191 to 13,287 s each on 4 vCPUs (AMD EPYC, AMD EPYC 9755, Intel Xeon).", "r²SCAN saddle search and single point, in our DFT code (171 atoms): 384 s on 8 vCPUs (AMD EPYC 9755).", "single points in HSE06, DD-PBE0, HISS, with the search for lower states, in our DFT code, 2 runs (171 atoms): 40 to 41 s each on one H100.", "HSE06 saddle search and single point, in our DFT code (171 atoms): 31 s on one H100.", "r²SCAN relaxation and single point, in our DFT code (171 atoms): 320 s on 8 vCPUs (AMD EPYC 9755).", "HSE06 relaxation and single point, in our DFT code (171 atoms): 23 s on one H100.", "the whole cell's rough r²SCAN force constants, by finite differences, in our DFT code, 2 runs (171 atoms): 176 to 194 s each on one H100."]}